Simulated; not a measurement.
{"formula": "Pd8AgGe2", "space_group": "Immm", "property": "orbital make-up of the electronic states", "method": {"name": "r²SCAN, with Löwdin's projections of the states", "program": "our DFT code", "known_error": "In our tests on 61 crystals, our DFT code and VASP agreed within 0.05 eV on a centre and 1 point on a share nine times in ten, but another choice of orbitals often changes a share by 10 to 60% of itself, and typically moves a centre by 0.1 eV, or by 0.3 for an early metal's d and 0.7 for a metal's p."}, "notes": ["Our DFT code projects the states on free atoms' orbitals, made orthogonal by Löwdin's method, and our own script averages over energy, so counts and shares are approximate.", "A shell's centre is the mean energy of the middle 80% of its filled states, over all its element's atoms, and its marks are the means around their 10% and 90% points. Its count includes its share of the bonds, so a formally empty shell has one too.", "Energies are from the Fermi level, and states are counted down to −12 eV, or −17 for Ge 4s and Ge 4p. A shell may have gaps between its marks, so its centre is a mean and needn't be a level. Weight in a distant band can pull a mark far out, and the centre too.", "Densities of states are of both spins, and are converged to about 5%, except beside narrow peaks and in dips. Those at the Fermi level are averaged over about 0.1 eV, so beside a steep edge they take in its tail.", "The rest of the states lies in shells that aren't named, such as most elements' outer s, or in no orbital, as between the atoms. Most metals' empty p shells aren't projected on, so their neighbours' counts and shares take in part of that weight."], "structure": {"cell": {"a": 4.017, "b": 6.985, "c": 12.028}, "sites": [["Pd", "4g", 0, 0.3043, 0], ["Pd", "4i", 0, 0, 0.151], ["Pd", "8l", 0, 0.2206, 0.3363], ["Ag", "2b", 0, 0.5, 0.5], ["Ge", "4j", 0.5, 0, 0.3139]], "relaxed_in": "r²SCAN", "starting_structure": "a guess, made by putting other elements into a known structure and scaling its cell"}, "values": {"filled_shells": {"Pd 4d": {"electrons_per_atom": 9.4, "centre_eV": -2.7, "lower_mark_eV": -4.9, "upper_mark_eV": -0.9}, "Ag 4d": {"electrons_per_atom": 9.8, "centre_eV": -4.34, "lower_mark_eV": -5.4, "upper_mark_eV": -1.9}, "Ge 4s": {"electrons_per_atom": 1.4, "centre_eV": -9.35, "lower_mark_eV": -10.4, "upper_mark_eV": -2.6}, "Ge 4p": {"electrons_per_atom": 2.6, "centre_eV": -4.29, "lower_mark_eV": -5.9, "upper_mark_eV": -1.0}}, "states_at_the_fermi_level_per_eV_per_atom": 0.39, "mean_states_per_eV_per_atom_in_ranges_from_the_fermi_level": {"−1.5 to 0 eV": 1.23, "−0.3 to 0 eV": 0.4, "0 to 0.3 eV": 0.36, "0 to 1.5 eV": 0.32}, "shares_at_the_fermi_level_percent": {"Pd 4d": 57, "Ge 4p": 18, "Ge 4s": 4, "Ag 4d": 3, "the rest": 17}, "states_at_the_fermi_level_per_eV_per_atom_of_its_element": {"Pd 4d": 0.3, "Ag 4d": 0.13, "Ge 4s": 0.095, "Ge 4p": 0.39}}, "ground_state": {"method": "r²SCAN", "program": "our DFT code", "energy_above_hull_meV_per_atom": 36, "magnetic_order": "none"}, "notes_on_the_results": {"notes": ["Within 1.5 eV of the Fermi level the density of states, per eV and atom and averaged over about 0.1 eV, is highest (1.95) at −1.45 eV. Within 1.5 eV of the Fermi level it is lowest (0.27) at +0.65 eV."]}, "run_times": {"this_property": ["Our DFT code, r²SCAN single point with density of states (11 atoms, 9×9×9 k-mesh, 17×17×17 k-mesh for the density of states): 49 s on 16 vCPUs (AMD EPYC)."]}}